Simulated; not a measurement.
{"reaction": "CoCp(CO) + CH4 → CoH(CH3)Cp(CO)", "what": "Oxidative addition in the gas: the metal inserts into the C–H bond of CH4.", "abbreviations": {"Cp": "cyclopentadienyl, C5H5"}, "about": "One reaction of two uncharged molecules in the gas. The first is a precursor for atomic layer or chemical vapour deposition, a fragment of one or the product of its earlier exchanges, and the other a co-reactant, etchant, by-product or radical that it may meet. Such reactions run where doses overlap, and are only analogues of those on a surface. The reaction was listed by rule, so the same pair may react faster in another way, and its molecules may never have been made. Each is taken as a monomer, though some, such as BH3 and many of Al's, dimerise. Formulas show which atoms are joined, and no multiple bonds.", "method": {"program": "PySCF 2.15.1, in Gaussian basis sets with density fitting. Elements beyond Kr have scalar-relativistic core potentials, and lighter ones no relativity.", "search": "The learned potential OrbMol-v2 searched each molecule's shapes, conformers and spins. It sought the path from random guesses with the bonds half made, and by drawing the free molecules together, and followed each saddle down on both sides. Isomers of one complex are taken to interconvert freely.", "structures": "The lowest few forms of each molecule and the lowest path's saddles were relaxed in ωB97X-D3(BJ), in def2-TZVP with def2-SVP on C and H. So were that path's intermediates, and the reactants' complex and the deepest one where the potential binds them by over 34 kJ/mol, in one whole spin. That functional also gave the harmonic vibrations (by finite differences), the dipoles, the Mayer bond orders and the Hirshfeld charges, whose free atoms are spherical, spin-restricted Hartree–Fock ones.", "energies": "Single points on those structures in def2-TZVPD, with no counterpoise correction. ωB97M-V is the main method, and each molecule has the spin that is lowest in it. Open shells are unrestricted, and so is a singlet saddle, pair's complex or molecule with a partly filled d shell, where ωB97X-D3(BJ) finds that lower. Those states were tested for stability only in that functional, from which the others start. The d⁰ molecules of Cr, Ru and Os were tested too, unless a doubt says otherwise, but are taken as open shells only where all four functionals prefer that by 8 kJ/mol or more, since exact exchange favours it. Other singlet molecules are restricted and untested. r²SCAN has no exact exchange, and usually puts barriers too low. Spin–orbit coupling is left out, but for the levels of free O, OH and halogen atoms, which are from separate first-order PBE0 runs in our DFT code.", "CCSD(T)": "On restricted Hartree–Fock orbitals with a frozen core, in def2-TZVPP, plus MP2's change on going to def2-QZVPP. It isn't extrapolated to a complete basis. Transition metals' outer s and p shells, and the d shells of Ga to Br and In to I, are correlated in these valence bases with no counterpoise correction, which overbinds their saddles and complexes (by up to 26 kJ/mol, or 39%, in a few tests in MP2).", "thermal_terms": "Ideal gases at 1 bar, of rigid rotors with unscaled harmonic vibrations, each in one conformer. The entropy of modes under about 100 cm⁻¹ is damped by Grimme's formula. All the methods share these terms.", "rates": "Transition-state theory from the free reactants over each saddle, with Eckart's tunnelling. That is in series with their meeting, as hard spheres 5 Å across, and with the products' parting, by detailed balance with such a meeting (or for a single product, with its falling apart at kT/h). They're forward rates, in the limit of high pressure, with any complex in a steady state. An error of 10 kJ/mol changes one eightfold at 300 °C. The shared entropies' error can be tenfold too, and isn't in the spread."}, "known_errors": ["Against measurements on small molecules, ωB97M-V missed three of our five marks. Its reaction enthalpies are off by 7 kJ/mol on average (8%) in 27 cases with no transition metal, which passed, and by 20 (24%) in 14 with one, which missed. Its 16 rates of abstraction are off threefold on average, which passed. Its 12 other rates are off twentyfold, and their changes between like cases by 106%, which missed. The worst are its only two of transition metals: Ti(NMe2)4 with NH3 is ten million times too slow, for no known reason, and Fe(CO)4 with H2, which changes spin, 20,000 times too fast. Its 20 activation energies are off by 7 kJ/mol (42%), which missed. In that order CCSD(T), which lacks that Ti case, is off by 6%, 16%, elevenfold, eightfold and 21%. Four more cases have no calculated rate. Nearly all the rates are of silanes and germanes, and none is of Mo, W, Ru, Rh or Ir, nor of an exchange between centres, a silylation, an addition to an oxo or a transfer of O.", "In 47 random cases with a rate, most of them small, a separate search from other random starts gave one over ten times higher in 1 (2%), by 300,000 times, and over ten times lower in 2.", "DFT refines only the potential's lowest saddle for a stage, unless that fails. "], "caution": "Some of these results are doubtful; see the notes after them.", "molecules": {"CoCp(CO)": {"spin": "triplet", "charges_e": ["Co +0.15"], "dipole_D": 1.0, "symmetry_number": 1}, "CH4": {"spin": "singlet", "reacting_bonds": ["C–H 1.10 Å, order 1.00"], "dipole_D": 0.0, "symmetry_number": 12}, "CoH(CH3)Cp(CO)": {"spin": "singlet", "reacting_bonds": ["Co–C 1.97 Å, order 0.95", "Co–H 1.44 Å, order 0.81"], "charges_e": ["Co +0.05"], "dipole_D": 1.95, "symmetry_number": 1}}, "the_parted_bond_in_the_product": "C–H 2.28 Å, order 0.05", "reaction_enthalpy_at_298_K_kJ_mol": {"ωB97M-V": 62.0, "PW6B95-D3(BJ)": 73.8, "PBE0-D3(BJ)": 65.0, "r²SCAN-D4": 7.6, "CCSD(T)": -8.0, "range": "81.8 kJ/mol, 189% of their mean size", "signs": "differ"}, "of_which_zero_point_kJ_mol": 6.3, "reaction_entropy_at_298_K_J_mol_K": -158.4, "ωB97M-V_reaction_free_energy_at_1_bar_kJ_mol": {"100 °C": 121.1, "200 °C": 136.8, "300 °C": 152.3, "400 °C": 167.5}, "paths": [{"whole_spin": "singlet", "tries": 176, "path": "The lowest found. A lower one may exist.", "stages": [{"saddle_between": "the reactants' complex and the product, by descents on the potential, whose saddle is like this one", "imaginary_mode_cm-1": "815i", "enthalpy_over_the_free_reactants_at_298_K_kJ_mol": {"ωB97M-V": 88.0, "PW6B95-D3(BJ)": 96.6, "PBE0-D3(BJ)": 86.6, "r²SCAN-D4": 35.5, "CCSD(T)": 19.6, "range": "77.0 kJ/mol, 118% of their mean size", "signs": "agree"}, "of_which_zero_point_kJ_mol": 3.1, "entropy_at_298_K_J_mol_K": -155.4, "parting": ["C–H 1.56 Å, order 0.28"], "forming": ["Co–C 2.01 Å, order 0.74", "Co–H 1.44 Å, order 0.65"], "charge_on_the_first_reactants_atoms_e": 0.03, "structure_Å": "Co 0.00 0.00 0.00; C 0.14 -1.19 1.69; H 0.16 -0.81 2.71; C -1.03 -1.56 0.97; H -2.06 -1.49 1.32; C -0.61 -1.95 -0.33; H -1.27 -2.25 -1.15; C 0.82 -1.91 -0.38; H 1.43 -2.15 -1.25; C 1.29 -1.45 0.86; H 2.33 -1.28 1.15; C 0.30 1.56 0.73; O 0.48 2.58 1.21; C 0.21 0.71 -1.87; H -0.03 1.76 -2.09; H -0.98 0.62 -0.86; H 1.30 0.60 -1.94; H -0.25 0.08 -2.64"}]}, {"whole_spin": "triplet", "tries": 144, "path": "The lowest found, which DFT didn't confirm whole, so it has no rate. A lower one may exist.", "stages": [{"no_saddle_in_DFT": "The potential has one between the reactants' complex and the product. DFT converged one from it, but its descents didn't reach those minima.", "electronic_energy_of_the_potentials_saddle_over_the_free_reactants_kJ_mol": {"ωB97M-V": 170.9, "PW6B95-D3(BJ)": 179.3, "PBE0-D3(BJ)": 176.8, "r²SCAN-D4": 162.0, "range": "17.3 kJ/mol, 10% of their mean size", "signs": "agree"}}]}], "rates": {"whole_spin": "singlet", "°C": [100, 200, 300, 400], "log10_rate_constant_cm3_per_molecule_and_s": {"ωB97M-V": [-26.6, -23.9, -22.1, -20.8], "PW6B95-D3(BJ)": [-27.9, -24.9, -22.9, -21.5], "PBE0-D3(BJ)": [-26.5, -23.8, -22.0, -20.7], "r²SCAN-D4": [-19.3, -18.1, -17.3, -16.7], "CCSD(T)": [-17.1, -16.4, -15.9, -15.5], "range": [10.8, 8.5, 7.0, 6.0]}, "ωB97M-V_log10_chance_per_collision": [-17.4, -14.7, -12.9, -11.7], "ωB97M-V_limited_at_300_°C_by": "a saddle", "ωB97M-V_tunnelling_factor_at_the_highest_saddle": [1.5, 1.3, 1.2, 1.1]}, "doubts": ["A single product has to lose its energy in collisions, so at a reactor's low pressure the rate can be far lower, or the product may fall apart in another way.", "Some of these results are doubtful; see the notes after them."], "notes_on_the_results": {"caution": ["No triplet minimum was found for CoH(CH3)Cp(CO). In ωB97X-D3(BJ) every such start rearranged, the best to a form at least 70 kJ/mol lower, in which a new C–H bond has formed and a ligand has left the Co. So the values below are for a high-lying singlet, and not for what the pair would really form."], "doubts": ["CCSD(T) is unsure for CoH(CH3)Cp(CO), whose T1 diagnostic is 0.049.", "In ωB97X-D3(BJ) CoH(CH3)Cp(CO) has a triplet form at least 70 kJ/mol lower, in which a new C–H bond has formed and a ligand has left the Co, so it may not last.", "The rate is the singlet path's, which the reactants in their lowest spins can reach only by a change of spin. That crossing wasn't calculated, and can make it far slower."]}, "run_times": ["search over shapes, conformers and spins, with the learned potential OrbMol-v2, 3 runs (5 to 18 atoms): 9 to 89 s each on 4 vCPUs (AMD EPYC, Intel Xeon).", "ωB97X-D3(BJ) relaxations and vibrations, and single points in four functionals, in PySCF, 2 runs (13 to 18 atoms): 1,400 to 3,275 s each on 8 vCPUs (AMD EPYC).", "ωB97X-D3(BJ) relaxations and vibrations, and single points in four functionals, in PySCF (5 atoms): 15 s on 4 vCPUs (AMD EPYC).", "search for a reaction's path, with the learned potential OrbMol-v2, 4 runs (18 atoms): 444 to 625 s each on 16 vCPUs (AMD EPYC).", "ωB97X-D3(BJ) saddle search and vibrations, and single points in four functionals, in PySCF, 2 runs (18 atoms): 1,058 to 14,295 s each on 8 vCPUs (AMD EPYC, Intel Xeon).", "CCSD(T) in a triple-zeta basis, and MP2 in that and a quadruple-zeta one, in PySCF, 3 runs (13 to 18 atoms): 4,658 to 19,295 s each on 32 vCPUs (AMD EPYC, Intel Xeon).", "CCSD(T) in a triple-zeta basis, and MP2 in that and a quadruple-zeta one, in PySCF (5 atoms): 7 s on 4 vCPUs (AMD EPYC)."]}